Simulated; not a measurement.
{"property": "ideal tensile strength", "host": "CeO2", "host_structure": "fluorite-type", "load": "tension along [1 1 1]", "series": ["Ideal strengths of fluorite-type CeO2", "The ideal strength of fluorite-type crystals in tension along [1 1 1]"], "definition": "The crystal is stretched along [1 1 1], which is z, with its atoms and the other five stresses relaxed. The x axis is along [1 -1 0]. The ideal strength is the first peak of the true stress against the engineering strain, along a path that keeps the cell's periodicity and the symmetry that the load leaves. It is an upper bound for a crystal with no defects, and real ones usually fail far below it.", "method": "r²SCAN, PBEsol and RPBE each relaxed the crystal and followed its own path, in VASP 6.6.1 (a patched build), in a cell of 3 atoms with 512 k-points and Gaussian smearing of 0.07 eV. All values are from plane waves to 600 eV and the PAW datasets Ce_GW and O_GW_new. Stresses were corrected for the basis's Pulay stress. An optimiser of ours relaxed whatever the load's symmetry leaves free, until what was left should change the stress by about 1% or 0.02 GPa, though a point, even the peak, can be some 6% high where the crystal is about to give way. The highest point was then nudged, within that symmetry, and relaxed again more tightly. A fall of under 2% or 0.03 GPa isn't counted as a peak. The peak is the highest calculated point, so its strain can be off by half a step, and its stress can be about 2% low. HSE06 is a single point at r²SCAN's peak, on 125 k-points. Its stress is the slope of its energy along that path, with r²SCAN's change to the finer mesh added, so it only estimates its own peak. The runs had no spin. r²SCAN's path was tested near its highest stress, and further back if it was unstable there. The test took the phonons by finite displacements (Phonopy), at the 8 wavevectors of a supercell of 24 atoms with 25 k-points, and long waves in every direction from the elastic constants under that stress. It misses instabilities at other wavevectors, and any that has healed by that strain. Wavevectors are in the conventional cell's reciprocal vectors. Gaps are those on the k-mesh. There is no spin–orbit coupling, zero-point motion or temperature.", "known_errors": "On the cases calculated so far, the main method missed its check against published measurements, most of them taken from abstracts or at second hand: the limit in tension should be at least the strength of the best whiskers, nanowires and sheets, and was 2.4 times that at the median of 31 axes. But it was over 10% below in 5, mostly fcc metals along [1 1 0], whose measurements are themselves doubtful. Over all, the order was right in 84% of the pairs whose measurements differ by over 30%. In a sample of cases, a finer k-mesh with less smearing moved most peaks by under 1%, but several metals' by up to 7%. Where a curve pauses, the mesh can also decide whether that pause counts as the first peak, and so change the value severalfold. Single points in a second code, our DFT code, on the same structures gave most peak stresses within 2%, and all over 1 GPa within 6%. Where PBEsol's peak was estimated in the same way as HSE06's, as a test, it missed that functional's own by 1% at the median, but by over 10% in a few cases.", "peak_stress_GPa": {"r2SCAN": 11.5, "PBEsol": 11.9, "RPBE": 6.84, "HSE06": 10.7}, "agreement": "The methods span 5.06 GPa, or 49% of their mean size.", "strain_at_the_peak_percent": {"r2SCAN": 15.0, "PBEsol": 15.0, "RPBE": 12.5}, "how_the_path_ends": {"r2SCAN, PBEsol and RPBE": "The stress passes through a smooth peak."}, "earlier_instability": "In r²SCAN no tested phonon or long wave is clearly unstable at a strain of 12.5%, where the stress is 97% of its highest.", "peak_stress_over_modulus_under_this_load_r2SCAN": 0.076, "unstrained_crystal": {"space_group": "Fm-3m (225)", "conventional_cell_to_which_the_indices_refer": {"r2SCAN": {"a_ang": 5.44}, "PBEsol": {"a_ang": 5.401}, "RPBE": {"a_ang": 5.509}}, "modulus_under_this_load_from_the_elastic_constants_r2SCAN_GPa": 150, "the_same_from_a_parabola_through_the_path's_first_three_points_r2SCAN_GPa": 148, "structure_r2SCAN": {"cell_ang": [[-1.923, -1.11, 3.141], [1.923, -1.11, 3.141], [0.0, 2.221, 3.141]], "atoms_ang": ["Ce 0.000 0.000 0.000", "O 0.000 0.000 2.356", "O 0.000 0.000 7.067"]}}, "path_r2SCAN": {"columns": ["strain_percent", "stress_GPa", "energy_meV_per_atom", "volume_change_percent", "strain_along_x_percent", "strain_along_y_percent", "the_Ce–O_bond_that_stretches_most_ang", "gap_eV"], "rows": ["0.0 | 0.01 | 0.0 | 0.0 | 0.0 | 0.0 | 2.356 | 2.16", "1.0 | 1.46 | 0.6 | 0.3 | -0.4 | -0.4 | 2.378 | 2.14", "2.5 | 3.49 | 3.7 | 0.7 | -0.9 | -0.9 | 2.412 | 2.12", "5.0 | 6.4 | 13.9 | 1.6 | -1.6 | -1.6 | 2.472 | 2.12", "7.5 | 8.62 | 29.1 | 2.7 | -2.3 | -2.3 | 2.535 | 2.11", "10.0 | 10.2 | 48.0 | 3.8 | -2.8 | -2.8 | 2.601 | 2.09", "12.5 | 11.1 | 69.1 | 5.1 | -3.3 | -3.3 | 2.67 | 2.09", "15.0 | 11.5 | 91.2 | 6.5 | -3.8 | -3.8 | 2.741 | 2.11", "17.5 | 11.4 | 113.4 | 8.0 | -4.1 | -4.1 | 2.814 | 2.13", "20.0 | 11.1 | 135.0 | 9.6 | -4.4 | -4.4 | 2.886 | 2.14"]}, "tests_of_stability_r2SCAN": {"columns": ["strain_percent", "lowest_phonon", "stiffness_of_the_softest_long_wave_GPa"], "rows": ["12.5 | 0.49i THz at q = (1, 0, 0) | 18.6"]}, "path_PBEsol_strain_percent_and_stress_GPa": "0.0 0.01; 1.0 1.56; 2.5 3.75; 5.0 6.81; 7.5 9.17; 10.0 10.7; 12.5 11.7; 15.0 11.9; 17.5 11.7; 20.0 11.1", "path_RPBE_strain_percent_and_stress_GPa": "0.0 -0.02; 1.0 1.06; 2.5 2.5; 5.0 4.5; 7.5 5.78; 10.0 6.57; 12.5 6.84; 15.0 6.69", "at_the_highest_stress_r2SCAN": {"space_group": "R-3m (166)", "stresses_xx_yy_zz_yz_xz_xy_GPa_tension_positive": [0.0, 0.0, 11.5, 0.0, 0.0, 0.0], "bonds_in_the_cell_with_their_lengths_unstrained_and_here_ang": ["2 Ce–O: 2.36 to 2.74", "3 O–O: 2.72 to 2.84", "3 O–O: 2.72 to 2.76", "6 Ce–O: 2.36 to 2.31"], "structure": {"cell_ang": [[-1.851, -1.069, 3.612], [1.851, -1.069, 3.612], [0.0, 2.137, 3.612]], "atoms_ang": ["Ce 0.000 0.000 0.000", "O 0.000 0.000 2.741", "O 0.000 0.000 8.095"]}}, "gaps_there_on_HSE06's_mesh_eV": {"HSE06": 3.63, "r2SCAN": 2.22}, "run_times": ["r²SCAN relaxation of the crystal, in VASP (3 atoms): 146 s on 16 vCPUs (AMD EPYC).", "r²SCAN relaxations along the path, in VASP (3 atoms): 489 s on 16 vCPUs (Intel Xeon).", "HSE06 single point at the peak, in VASP (3 atoms): 398 s on 32 vCPUs (AMD EPYC).", "r²SCAN single point at the peak, in VASP (3 atoms): 58 s on 16 vCPUs (AMD EPYC).", "r²SCAN phonons and stiffness of the unstrained crystal, in VASP (24 atoms): 710 s on 32 vCPUs (AMD EPYC).", "r²SCAN phonons and stiffness of the strained crystal, in VASP (24 atoms): 1,360 s on 32 vCPUs (AMD EPYC).", "PBEsol relaxation of the crystal, in VASP (3 atoms): 25 s on 16 vCPUs (AMD EPYC).", "PBEsol relaxations along the path, in VASP (3 atoms): 175 s on 16 vCPUs (AMD EPYC).", "RPBE relaxation of the crystal, in VASP (3 atoms): 27 s on 16 vCPUs (AMD EPYC).", "RPBE relaxations along the path, in VASP (3 atoms): 166 s on 16 vCPUs (AMD EPYC)."]}